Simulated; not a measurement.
{"formula": "CaN", "space_group": "C2/m", "property": "Bader charges", "method": {"name": "r²SCAN, with Bader's analysis of the density", "program": "our DFT code", "known_error": "In our tests on over 100 crystals, our DFT code's and VASP's mean charges of an element differed by 0.01 e in the median, and by about 0.3 e at most, in perchlorates, where our DFT code's match a calculation with all the electrons."}, "notes": ["Sites are numbered by element in the order of the structure's list, and are given only where an element's atoms differ by 0.05 e or more.", "A Bader charge is not an oxidation state: in a salt it's usually smaller, and in an alloy it also counts how the atoms share the space.", "Our own script averages the atoms' charges, and gives any maximum of the density on a bond between two like atoms of a non-metal or metalloid to those atoms.", "The remaining notes are on the crystal's structure and ground state.", "r²SCAN can choose the wrong magnetic order, or give one to a crystal that really has none."], "caution": "The crystal's structure or ground state is in some doubt; see the notes after the results.", "values": {"mean_charges_e": {"Ca": 1.4, "N": -1.4}, "charges_of_unlike_sites_e": {"Ca1": 1.43, "Ca2": 1.37, "N1": -2.01, "N2": -0.79}, "mean_basin_volumes_Å3": {"Ca": 15.0, "N": 20.1}}, "structure": {"cell": {"a": 12.659, "b": 3.552, "c": 6.264, "beta": 94.73}, "sites": [["Ca", "4i", 0.1455, 0, 0.4135], ["Ca", "4i", 0.3414, 0, 0.1143], ["N", "4i", 0.2589, 0, 0.7522], ["N", "4i", 0.4761, 0, 0.4093]], "relaxed_in": "r²SCAN", "starting_structure": "a guess, made by putting other elements into another crystal's structure, and relaxing or resizing it with learned potentials"}, "ground_state": {"method": "r²SCAN", "program": "our DFT code", "energy_above_hull_meV_per_atom": 0, "magnetic_order": "antiferromagnetic"}, "notes_on_the_results": {"notes": ["The remaining notes are on the crystal's structure and ground state.", "Where a spin is spread over several atoms, as here, the gap in r²SCAN was typically about half of HSE06's in our tests."]}, "run_times": {"this_property": ["Our DFT code, r²SCAN single point with Bader charges (16 atoms, 144 k-points, spin-polarised): 24 s on 16 vCPUs (AMD EPYC)."]}}